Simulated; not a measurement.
{"formula": "K2Ir3O9", "space_group": "I23", "property": "magnetic ground state among collinear orders", "method": {"name": "r²SCAN", "program": "The DFT code, and the DFT code for spin–orbit coupling, in r²SCAN's locally collinear form", "known_error": "On oxides and halides that come out as metals without a U in our tests, it told rightly whether a magnet has a net moment or is an antiferromagnet in 25 of 44, and gave moments to 32 of 38 that have no magnetic order. Its competing phases and elements may have used any of our builds. Put on one zero, their energies agreed within 0.13 meV per atom in nine of ten, but about one magnetic run in fifty ended in another state."}, "notes": ["The moments are spins alone, and a site's is that within a sphere whose radius is about 0.4 of its atom's shortest bond. That holds only a third to three quarters of a 4d or 5d ion's spin.", "A label such as O1 counts that element's sites, in the structure's order.", "The values with spin–orbit coupling rest on a further run, with no atom moved and the spins started along c. All the others leave it out.", "Without a U, r²SCAN can turn an insulating oxide or halide with moments into a metal.", "The magnetic orders were compared without spin–orbit coupling, which is strong on Ir, and can change which is lowest.", "r²SCAN can give a metal moments that are too large, or that the real one lacks, and can choose the wrong order."], "caution": "Some of these results are doubtful; see the notes after them.", "values": {"magnetic_order": "antiferromagnetic", "kind_of_order_is_decided_in_this_method": true, "net_moment_μB_per_formula_unit": 0.0, "site_moments_μB": {"Ir": [0.41, -0.41], "O1": [0.12, -0.12], "O2": [0.04, -0.04]}, "with_spin_orbit": {"sizes_of_spin_moments_μB": {"Ir": 0.27}}, "without_it_on_the_same_k_points": {"sizes_of_spin_moments_μB": {"Ir": 0.38}}, "list_of_orders": [{"order": "the ground state's order (spins opposed in all of the Ir–Ir pairs at 3.53 Å)", "energy_meV_per_magnetic_atom": -4.7}, {"order": "no moments", "energy_meV_per_magnetic_atom": 0}]}, "structure": {"cell": {"a": 9.391}, "sites": [["K", "8c", 0.1716, 0.1716, 0.1716], ["Ir", "12e", 0.3403, 0.5, 0], ["O", "12d", 0.3642, 0, 0], ["O", "24f", 0.0072, 0.3483, 0.7032]], "relaxed_in": "r²SCAN", "starting_structure": "a guess, made by putting other elements into another crystal's structure, and relaxing or resizing it with learned potentials"}, "ground_state": {"method": "r²SCAN", "program": "The DFT code, and the DFT code for spin–orbit coupling, in r²SCAN's locally collinear form", "energy_above_hull_meV_per_atom": 0}, "notes_on_the_results": {"notes": ["By their coarse meshes of k-points, the list's energies can be several meV off.", "Spins are parallel out to 3.00 Å, and opposed in all of the Ir–Ir pairs at 3.53 Å. The spins form (111) layers 1.0 to 1.7 Å apart, two up and two down.", "This is the lowest state found from 12 collinear starts. The list's distances and energies, per Ir, are from rougher runs with fewer k-points, on the structure relaxed from parallel spins. With the two compared states relaxed and with the full k-points, this state lies 5.5 meV per Ir below the state without moments.", "Spin–orbit coupling takes the ground state's density of states at the Fermi level from 0.23 to 0.31 per eV per atom.", "The run with the coupling was started afresh, and also from larger moments. The starts ended within 0.1 meV per atom of each other, and the first is given.", "With spin–orbit coupling, Ir's spin density can point many ways within each atom, and r²SCAN has no unique form for that. The run with it takes the locally collinear form, which follows the spin's direction at each point. The gap and Ir's spin can depend strongly on that choice, and on the code. The projected form, which is the DFT code's default and takes only the spin along one axis, tends to give narrower gaps, and the multicollinear form wider ones. None is known to be the most accurate.", "The integral of the spin density's size, whatever its direction, is 1.70 μB per formula unit with the coupling and 2.34 without it."]}}